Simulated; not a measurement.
{"title": "Diffusion of In through Nb₄N₃, as an interstitial", "series": ["Guests in Nb₄N₃, between the sites", "In in conducting nitrides, between the sites"], "method": "Plane-wave PAW DFT in our DFT code, in a neutral periodic cell of the ideal crystal, of fixed size, at 0 K, with no zero-point energy or spin–orbit coupling. The learned potentials PET-MAD-S 1.6 and PET-OMat-S 1.0 proposed starting structures, and give none of the values. r²SCAN relaxed them with quicker settings: a 2×2×2 k-mesh, a smearing of 0.2 eV, coarser grids, larger cores for a host's late metals, and plane waves that fade out around 390 eV. r²SCAN's energies are single points at those structures, on a 6×6×6 mesh (interpolated from a coarser one) with that cutoff at 510 eV and a search for lower electronic and magnetic states, and are extrapolated from a smearing of 0.1 eV to none. PBEsol, RPBE and optB86b-vdW gave single points on the coarse mesh, with spin only where r²SCAN has moments and with those structures stretched to each one's own lattice, and take r²SCAN's correction for the mesh.", "search": "As the barrier was high, each potential first led a narrow search of its own. Since a low form had been set aside, a wider search let a displaced atom go about 6.1 Å from the guest, in place of 4.7. That one is kept, and with the quicker settings its highest saddle lay 0.83 eV lower in r²SCAN. In it the potential found 28 forms and tried 122 paths between them. Over all the searches, r²SCAN made 82 relaxations, screened the saddles that could matter by single points, and made 51 climbing-image elastic bands, from bent starts. No saddle's vibrations were calculated. The search lets the guest push out a host atom that stays near, but adds no other defect to the ideal crystal. This is diffusion through the perfect lattice, while in a real film grain boundaries are often much faster.", "definitions": "The migration barrier is the highest saddle of the lowest path found on which the guest can travel without end, over the defect's lowest form. The highest saddle over the guest's own element is the solution energy plus the barrier. The guest comes from body-centred tetragonal In. A relaxation volume is by how much the defect would swell the crystal at a fixed shape (which the bulk modulus also assumes), and directions are on the conventional cell's three axes.", "known_errors": "Interstitials' barriers in compounds haven't been checked against measurements. In tests, a final mesh 1.6 times as dense moved 9 barriers by 0.01 eV on average (0.4% of their size, and 0.03 eV at most), and 21 vacancies' formation energies by 0.03 eV on average (1.4% of their size, and 0.13 eV at most). Cells of twice the size moved 14 barriers by 0.09 eV on average (3.0% of their size, and 0.39 eV at most), and 12 vacancies' formation energies by 0.07 eV on average (2.3% of their size, and 0.29 eV at most). VASP in our DFT code's place moved 7 barriers by 0.01 eV on average (0.3% of their size, and 0.02 eV at most), and 4 vacancies' formation energies by 0.01 eV on average (0.3% of their size, and 0.02 eV at most). The search can miss a lower path or form. Of 53 routes that a test searched again, twice as hard and with other potentials, 4 ended with a saddle or a resting form over 0.1 eV lower, and 2 with one that much higher, by up to 23% of the barrier. ", "host": {"name": "Nb₄N₃", "structure": "Nb₄N₃ type, which is rock salt with ordered vacancies on a quarter of the nitrogen sites", "space_group": "I4/mmm (139)", "r²SCAN lattice constants, Å": [4.396, 4.396, 8.615], "r²SCAN bulk modulus, GPa": 299, "supercell": "112 sites, at least 12.31 Å from their images", "formation energy, eV per atom": {"r²SCAN": -1.13, "PBEsol": -1.17, "RPBE": -0.84, "optB86b-vdW": -1.16}, "r²SCAN mean Bader charges, e": {"Nb": 1.36, "N": -1.82}, "r²SCAN chemical potentials, in eV from the pure elements'": {"Nb-rich (where N vacancies cost nothing)": {"Nb": -0.1, "N": -2.51}, "N-rich (where Nb vacancies cost nothing)": {"Nb": -1.73, "N": -0.34}}}, "values": {"migration barrier, eV": {"r²SCAN": 2.96, "PBEsol": 3.04, "RPBE": 2.65, "optB86b-vdW": 3.02}, "solution energy, eV": {"r²SCAN": 7.75, "PBEsol": 7.35, "RPBE": 7.56, "optB86b-vdW": 7.3}, "highest saddle over the guest's own element, eV": {"r²SCAN": 10.71, "PBEsol": 10.39, "RPBE": 10.21, "optB86b-vdW": 10.32}, "directions": "That barrier is for travel within the (0 0 1) plane or any equivalent.", "migration barrier in all three dimensions (an upper bound), eV": {"r²SCAN": 3.76, "PBEsol": 4.03, "RPBE": 3.49, "optB86b-vdW": 3.92}, "agreement": "r²SCAN, PBEsol, RPBE and optB86b-vdW put the migration barrier from 2.65 to 3.04 eV, a spread of 13% of r²SCAN's value."}, "rates": {"about": "Each is log₁₀ of a rate in s⁻¹, as ν exp(−E/kT) with that functional's energy. ν is 11 THz, the frequency in a sine-shaped well of the limiting hop's r²SCAN height, length and mass. That leaves out the entropy and the number of equivalent hops, which can add two or more decades, and an error of 0.1 eV is 0.75 decades at 400 °C.", "one interstitial's passages over the highest saddle": {"100 °C": {"r²SCAN": -27.0, "PBEsol": -28.0, "RPBE": -22.7, "optB86b-vdW": -27.8}, "400 °C": {"r²SCAN": -9.2, "PBEsol": -9.7, "RPBE": -6.8, "optB86b-vdW": -9.6}, "800 °C": {"r²SCAN": -0.9, "PBEsol": -1.2, "RPBE": 0.6, "optB86b-vdW": -1.2}}}, "the lowest form, in r²SCAN": {"form": "The guest lies off the sites, 2.08 Å from the nearest.", "guest's nearest atoms' distances, Å": {"Nb": [2.49, 2.49, 2.49, 2.51, 2.52, 2.54], "N": [3.04, 3.04, 3.09, 3.09, 3.09, 3.1, 3.1, 3.1, 3.17, 3.18, 3.18, 3.18]}, "guest's Bader charge, e": -0.51, "guest's Bader volume, Å³": 16.9, "guest's moment, μB": 0.0, "relaxation volume, Å³": 20.4, "atoms around the guest (x y z from it, Å)": "Nb -0.23 -0.01 -2.48; Nb -0.22 0.00 2.48; Nb 2.49 0.00 0.00; Nb -0.07 2.51 0.00; Nb -0.07 -2.51 0.00; Nb -2.54 0.00 0.00; N 2.13 0.00 -2.17; N 2.13 0.00 2.17; N 2.16 2.21 0.00; N 2.16 -2.21 0.00; N -0.06 2.21 -2.17; N -0.06 2.21 2.17; N -0.06 -2.21 -2.17; N -0.06 -2.21 2.17; N -2.33 0.00 2.15; N -2.33 0.00 -2.15; N -2.28 2.22 0.00; N -2.28 -2.22 0.00"}, "the highest saddle, in r²SCAN": {"on a hop in which": "an atom of N moves 3.05 Å", "that atom's nearest atoms' distances, Å": {"Nb": [1.89, 1.9, 2.04, 2.05], "N": [2.36, 2.42]}, "guest's nearest atoms' distances, Å": {"Nb": [2.46, 2.48, 2.53, 2.53, 2.55, 2.58], "N": [2.95, 2.99, 3.03, 3.05, 3.15, 3.19, 3.2]}, "guest's Bader charge, e": -0.62, "guest's Bader volume, Å³": 17.8, "guest's moment, μB": 0.0, "relaxation volume, Å³": 28.6, "atoms around the guest (x y z from it, Å)": "Nb 0.36 0.16 -2.43; Nb -2.47 0.01 0.29; Nb 0.17 0.03 2.52; Nb 0.22 -2.52 0.18; Nb 0.24 2.53 0.25; Nb 2.58 0.02 0.16; N 0.21 -2.14 -2.02; N -2.04 -2.19 0.18; N -2.03 2.23 0.25; N 0.37 2.35 -1.90; N -2.05 0.00 2.39; N 2.48 0.01 -2.00; N 0.19 -2.20 2.32; N 2.39 -2.20 0.17; N 0.21 2.24 2.37; N 2.42 2.24 0.16; N 2.39 0.01 2.32"}, "path": {"about": "Energies here are r²SCAN's with the quicker settings, over form A, which is the lowest with the final ones. These hops can be repeated without end, and each round advances the guest by 3.11 Å along [1 -1 0] on average.", "forms": {"A": {"energy, eV": 0.0, "form": "The guest lies off the sites, 2.08 Å from the nearest."}, "B": {"energy, eV": 0.81, "form": "The guest lies off the sites, 1.86 Å from the nearest. Empty or shared site: N (2.7 Å from the guest). An atom of N (5.0 Å from the guest) lies off the sites, 2.17 Å from an atom of Nb."}, "C": {"energy, eV": 1.99, "form": "The guest is on a site of N, 0.35 Å from its centre. An atom of N (3.2 Å from the guest) lies off the sites, 2.13 Å from an atom of Nb."}}, "hops": [{"from": "A", "to": "B", "in which": "an atom of N moves 3.05 Å", "top, eV": 3.05}, {"from": "B", "to": "C", "in which": "the guest moves 2.36 Å", "top, eV": 2.72}, {"from": "C", "to": "B", "in which": "the guest moves 2.76 Å", "top, eV": 2.72}, {"from": "B", "to": "A", "in which": "an atom of N moves 3.05 Å", "top, eV": 3.05}]}, "run_times": ["r²SCAN relaxation of the perfect supercell, in our DFT code (112 atoms): 61 s on 16 vCPUs (AMD EPYC).", "r²SCAN single points at the full cutoff, on the fine mesh with a search for lower electronic states, and on the coarse mesh, in our DFT code (112 atoms): 877 s on 16 vCPUs (AMD EPYC).", "single points in PBEsol, RPBE, optB86b-vdW, in our DFT code (112 atoms): 143 s on 8 vCPUs (AMD EPYC).", "relaxations of a reference crystal or molecule in each functional, in our DFT code, 8 runs (1 to 7 atoms): 7 to 106 s each on 8 vCPUs (AMD EPYC).", "a search for forms and paths with the learned potential PET-OMat-S 1.0, which only proposes structures, 2 runs (113 atoms): 1,741 to 2,690 s each on 8 vCPUs (AMD EPYC).", "a stretch of the search for the lowest path, which is many r²SCAN relaxations and elastic bands, in our DFT code, 3 runs (113 atoms): 446 to 713 s each on one H100.", "a search for forms and paths with the learned potential PET-MAD-S 1.6, which only proposes structures (113 atoms): 6,164 s on 8 vCPUs (Intel Xeon).", "r²SCAN single points at the full cutoff, on the fine mesh with a search for lower electronic states, and on the coarse mesh, in our DFT code, 4 runs (113 atoms): 41 to 51 s each on one H100.", "single points in PBEsol, RPBE, optB86b-vdW, in our DFT code (113 atoms): 32 s on one H100."]}